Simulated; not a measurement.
{"series": "Wet etching by H₂O₂ with F⁻, as an oxidant, with 3 further water molecules: Si(SiH₃)–H, with H or OH on the centre", "what_changes": "the number of OH groups on the centre", "about": "These values are gathered from the members' own records, and the series may have further members that aren't given here. A pair of members is compared in the methods that have both. The methods disagree on it if two put it in opposite orders, each by more than any stated margin, and it's otherwise too close to tell if one is within that margin. Signs are counted likewise. A percentage is null where the mean size is within the margin. Agreement between methods doesn't show that they're right.", "quantities": [{"quantity": "the free-energy barrier at 25 °C, in kJ/mol, as the largest rise from the separate reactants, their complex or an intermediate", "methods_and_checks": ["Each cluster is a free molecule, whose name gives the bond that breaks after a dash, or as atoms 1 and 2 of its SMILES, and one step's rate isn't a film's etch rate. The functionals' values are def2-TZVPD single points by PySCF 2.15.1, in SMD water unless another continuum is named, on B3LYP-D4's structures, which a learned potential proposed, and with B3LYP-D4's vibrations. Any CCSD(T) is Psi4 1.11's DLPNO, with MP2's correction to the basis limit and ωB97M-V's solvation. The separate reactants are the cluster alone, and the etchant with its waters, each at 1 mol/L but for water, which is pure. Every method's barrier is along the path whose top is the lowest found by ωB97M-V, though it may start from a minimum beside that path, and every method's highest free energy is on that same path, which needn't be the lowest by the other methods. These calculations missed their check against measurements. ωB97M-V's barriers are 13 kJ/mol (17%) off on average for molecules in water, and order 49 of 53 clearly different pairs rightly, but its differences are about as far off as the measured ones are large. Against films' etch rates it's 27 kJ/mol (30%) off for Si, Ge and their compounds, and 44 (54%) too low for metals' oxides. It orders only 24 of 35 clear pairs of films rightly, and wrongly makes nitride faster than silica in dilute HF, and Ge slower than Si in H₂O₂.", "In our oxidations by peroxides, ωB97M-V is on average 14 kJ/mol (about 12% of the barrier) above CCSD(T) at 100 highest saddles whose O–O is over 1.7 Å, by up to 49, but on average level with it at 292 shorter ones. So a barrier with a long O–O is probably too high, and its choice between two mechanisms with unlike O–O lengths is unreliable.", "The products' complex is the lowest oxidised form that was found, which may lie further steps beyond the last saddle.", "The etchant's parts start together, and the cost of bringing them together from a dilute bath is left out."], "members": [{"member": "SiH₂(SiH₃)–H", "note": "Oxidation in several steps. Its zero leaves out the coming together of F⁻ and H₂O₂ from a dilute bath, whose free energy is −6 kJ/mol by ωB97M-V at 1 mol/L, from three waters round each.", "ωB97M-V": 143.4, "PBE0-D3(BJ)": 125.1, "r²SCAN-D4": 93.2, "LC-ωPBE-D3(BJ)": 167.9, "CCSD(T)": 138.4, "ωB97M-V in C-PCM": 136.4}, {"member": "Si(SiH₃)(OH)₂–H", "note": "Oxidation in several steps. Its zero leaves out the coming together of F⁻ and H₂O₂ from a dilute bath, whose free energy is −6 kJ/mol by ωB97M-V at 1 mol/L, from three waters round each.", "ωB97M-V": 119.4, "PBE0-D3(BJ)": 98.0, "LC-ωPBE-D3(BJ)": 143.9, "CCSD(T)": 111.0, "ωB97M-V in C-PCM": 109.1}]}, {"quantity": "the path's highest free energy above the separate reactants at 25 °C, in kJ/mol", "methods_and_checks": ["Each cluster is a free molecule, whose name gives the bond that breaks after a dash, or as atoms 1 and 2 of its SMILES, and one step's rate isn't a film's etch rate. The functionals' values are def2-TZVPD single points by PySCF 2.15.1, in SMD water unless another continuum is named, on B3LYP-D4's structures, which a learned potential proposed, and with B3LYP-D4's vibrations. Any CCSD(T) is Psi4 1.11's DLPNO, with MP2's correction to the basis limit and ωB97M-V's solvation. The separate reactants are the cluster alone, and the etchant with its waters, each at 1 mol/L but for water, which is pure. Every method's barrier is along the path whose top is the lowest found by ωB97M-V, though it may start from a minimum beside that path, and every method's highest free energy is on that same path, which needn't be the lowest by the other methods. These calculations missed their check against measurements. ωB97M-V's barriers are 13 kJ/mol (17%) off on average for molecules in water, and order 49 of 53 clearly different pairs rightly, but its differences are about as far off as the measured ones are large. Against films' etch rates it's 27 kJ/mol (30%) off for Si, Ge and their compounds, and 44 (54%) too low for metals' oxides. It orders only 24 of 35 clear pairs of films rightly, and wrongly makes nitride faster than silica in dilute HF, and Ge slower than Si in H₂O₂.", "In our oxidations by peroxides, ωB97M-V is on average 14 kJ/mol (about 12% of the barrier) above CCSD(T) at 100 highest saddles whose O–O is over 1.7 Å, by up to 49, but on average level with it at 292 shorter ones. So a barrier with a long O–O is probably too high, and its choice between two mechanisms with unlike O–O lengths is unreliable.", "The products' complex is the lowest oxidised form that was found, which may lie further steps beyond the last saddle.", "The etchant's parts start together, and the cost of bringing them together from a dilute bath is left out."], "members": [{"member": "SiH₂(SiH₃)–H", "ωB97M-V": 143.4, "PBE0-D3(BJ)": 125.1, "r²SCAN-D4": 93.2, "LC-ωPBE-D3(BJ)": 167.9, "CCSD(T)": 138.4, "ωB97M-V in C-PCM": 136.4}, {"member": "Si(SiH₃)(OH)₂–H", "ωB97M-V": 119.4, "PBE0-D3(BJ)": 98.0, "LC-ωPBE-D3(BJ)": 143.9, "CCSD(T)": 111.0, "ωB97M-V in C-PCM": 109.1}]}]}